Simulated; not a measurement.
{"property": "segregation of a dopant, solute or vacancy to a planar fault", "host": "Ge", "host_structure": "diamond-cubic", "fault": "coherent twin boundary on (1 1 1)", "guest": "Bi on a site of Ge, at a charge of +1", "series": ["Guests on sites of Ge at the coherent twin boundary on (1 1 1) in diamond-cubic Ge"], "definition": "A segregation energy is that of the cell with the guest at a site, less that with it at the reference, 7.8 Å from the fault's middle. A negative one means that the fault binds the guest. The cell has a uniform background of opposite charge, and no free carriers. The record is for this charge alone, which needn't be the stable one.", "method": "r²SCAN in VASP 6.6.1, with plane waves and PAW, in a fixed periodic cell of 240 sites, in which the faults lie 16 Å apart and the guest 13.9 Å from its images. The learned potential PET-MAD, which knows no charge, relaxed 20 starts, with the guest or its neighbours pushed off each site. r²SCAN relaxed every atom, from each ideal site, shaken and without symmetry. It took the PAW files Ge and Bi_d, and our own optimiser moved the atoms. Any Bader charges are critic2's, on VASP's grid, and any moments are within the PAW spheres. The plane waves had a cutoff of 350 eV, with Gaussian smearing of 0.01 eV, and energies are taken to zero width. The k-mesh was 2×2×1, shifted off Γ. Each final structure was run with and without spin, unless it had closed shells and a gap of over 0.4 eV, and the lower state kept. HSE06 and PBEsol repeated the main sites as single points on r²SCAN's structures, at 350 and 350 eV. The structures were scaled by 1.004 for PBEsol, which brings the pure host to that functional's own volume. HSE06 began from r²SCAN's spin, at the one k-point (¼, ¼, ¼) and with a coarser grid for the orbitals, and its energies add r²SCAN's change from those to its own mesh and grid. There is no spin–orbit coupling, and no vibration or temperature. Neighbours are listed out to 3.00 Å, or to 1.22 times the nearest one's distance if that is more. The clean fault's and the perfect crystal's values are from smaller cells, with their own meshes and cutoffs. VASP's warning BRMIX is harmless where it comes from starting a charged cell with neutral atoms' densities.", "known_errors": "No segregation energy has been checked against a measurement. Wider or longer cells moved ten guests' energies by 0.003 eV (3%) on average, and at most by 0.019. A search with about three times the starts, and harder shakes, changed one of 32 cases drawn at random by over 0.01 eV: an interstitial H, by 0.08. None of those guests had a lone pair. Any checks and tests that are quoted were made in another program, our DFT code, on like cells. On 33 cases in semiconductors, the two programs' segregation energies differed on average by 0.005 eV (2%) in r²SCAN and 0.004 (2%) in HSE06, and at most by 0.04 of 1.5 eV.", "segregation_energy_on_the_site_nearest_the_fault's_middle_eV": {"r2SCAN": -0.073, "HSE06": -0.063, "PBEsol": -0.071}, "agreement": "The methods agree on the sign. They span 0.01, or 14% of their mean size.", "sites": [{"height_ang": -1.24, "segregation_energy_eV": {"r2SCAN": -0.073, "HSE06": -0.063, "PBEsol": -0.071}, "r2SCAN": {"without_the_guest": {"stacking": "hexagonal", "neighbours_ang": "3 Ge at 2.460, 1 Ge at 2.479"}, "neighbours_ang": "3 Ge at 2.699, 1 Ge at 2.716", "move_off_the_site_ang": 0.01, "bader_charge_e": 0.0, "gap_on_a_mesh_that_misses_the_band_edges_eV": 0.76}}, {"height_ang": -2.06, "segregation_energy_eV": {"r2SCAN": -0.02, "HSE06": -0.017, "PBEsol": -0.02}, "r2SCAN": {"without_the_guest": {"stacking": "cubic", "neighbours_ang": "4 Ge at 2.459"}, "neighbours_ang": "4 Ge at 2.696", "move_off_the_site_ang": 0.01, "bader_charge_e": 0.0, "gap_on_a_mesh_that_misses_the_band_edges_eV": 0.68}}, {"height_ang": -4.52, "segregation_energy_eV": {"r2SCAN": 0.003}, "r2SCAN": {"without_the_guest": {"stacking": "cubic", "neighbours_ang": "4 Ge at 2.458"}, "neighbours_ang": "4 Ge at 2.694", "move_off_the_site_ang": 0.0, "bader_charge_e": 0.0, "gap_on_a_mesh_that_misses_the_band_edges_eV": 0.8}}, {"height_ang": -5.33, "segregation_energy_eV": {"r2SCAN": -0.003}, "r2SCAN": {"without_the_guest": {"stacking": "cubic", "neighbours_ang": "4 Ge at 2.459"}, "neighbours_ang": "4 Ge at 2.696", "move_off_the_site_ang": 0.0, "bader_charge_e": 0.0, "gap_on_a_mesh_that_misses_the_band_edges_eV": 0.8}}, {"height_ang": -7.79, "role": "the reference", "stands_at_eV": 0.0, "r2SCAN": {"without_the_guest": {"stacking": "cubic", "neighbours_ang": "4 Ge at 2.459"}, "neighbours_ang": "4 Ge at 2.696", "move_off_the_site_ang": 0.0, "bader_charge_e": 0.0, "gap_on_a_mesh_that_misses_the_band_edges_eV": 0.79}}], "clean_fault_r2SCAN": {"energy_mJ_per_m2": 33.8, "expansion_along_the_normal_ang": 0.009, "volume_for_each_site_ang3": 22.92}, "perfect_crystal_r2SCAN": {"space_group": "Fd-3m (227)", "unstrained_cell_to_which_the_indices_refer": {"a_ang": 5.68, "b_ang": 5.68, "c_ang": 5.68, "alpha": 90.0, "beta": 90.0, "gamma": 90.0}, "bulk_modulus_at_fixed_shape_and_sites_GPa": 73, "unstrained_gap_on_its_own_denser_mesh_eV": 0.37}, "structures_r2SCAN": {"about": "The atoms are those nearest the guest, in Å from it, with z along the fault's normal.", "cell_ang": [[12.049, -6.957, 0.0], [0.0, 13.913, 0.0], [0.0, 0.0, 32.812]], "at_a_height_of_-1.24_ang": ["Bi 0.000 0.000 0.000", "Ge 2.200 1.270 -0.910", "Ge 0.000 -2.541 -0.910", "Ge -2.201 1.271 -0.909", "Ge 0.001 0.001 2.716", "Ge -2.044 -3.523 0.005", "Ge -4.073 -0.008 0.005", "Ge 2.047 -3.522 0.006", "Ge -2.027 3.534 0.006", "Ge 2.030 3.533 0.005", "Ge 4.075 -0.009 0.005", "Ge 0.001 -2.339 -3.348", "Ge -2.026 1.171 -3.348", "Ge 2.027 1.171 -3.348", "Ge 2.049 1.183 3.343", "Ge 0.000 -2.365 3.343", "Ge -2.048 1.183 3.343"], "at_the_reference": ["Bi 0.000 0.000 0.000", "Ge 2.199 1.269 -0.904", "Ge -2.199 1.269 -0.905", "Ge 0.001 -2.540 -0.904", "Ge 0.001 0.000 2.697", "Ge -4.072 -0.011 0.008", "Ge -2.025 3.533 0.008", "Ge -2.046 -3.522 0.008", "Ge 2.028 3.533 0.008", "Ge 4.074 -0.011 0.008", "Ge 2.048 -3.521 0.008", "Ge -2.049 -1.184 3.321", "Ge 2.051 -1.184 3.321", "Ge 0.001 2.368 3.321", "Ge 2.027 1.170 -3.345", "Ge 0.001 -2.341 -3.344", "Ge -2.026 1.170 -3.345"]}, "run_times": ["r²SCAN relaxation of the perfect crystal, in VASP (2 atoms): 169 s on 16 vCPUs (AMD EPYC).", "r²SCAN relaxation of a fault, with single points of it and of the perfect crystal, in VASP (20 atoms): 282 s on 32 vCPUs (AMD EPYC).", "a search of a guest's sites and forms on the learned potential PET-MAD (240 atoms): 105 s on 16 vCPUs (AMD EPYC).", "r²SCAN runs of the wide cell without a guest, in VASP, 2 runs (240 atoms): 889 to 3,998 s each on 32 vCPUs (AMD EPYC).", "r²SCAN relaxation and single point of a guest at one site, in VASP, 5 runs (240 atoms): 2,702 to 3,815 s each on 32 vCPUs (AMD EPYC).", "HSE06 single points on r²SCAN's structures, in VASP, 3 runs (240 atoms): 4,544 to 6,162 s each on 32 vCPUs (AMD EPYC).", "PBEsol search for the perfect crystal's volume, in VASP (2 atoms): 15 s on 16 vCPUs (AMD EPYC).", "PBEsol single points on r²SCAN's structures, in VASP, 3 runs (240 atoms): 456 to 615 s each on 32 vCPUs (AMD EPYC)."]}